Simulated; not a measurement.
{"property": "migration barrier, by several methods", "host": "GaSb", "host_structure": "zinc-blende", "defect": "interstitial Li", "charge": 1, "unpaired_electrons": 0, "definition": "The highest point of the lowest path that was found on which the guest can travel without end in at least one direction, counted from the defect's lowest form (a form is a relaxed local minimum), at a fixed charge and spin. As for diffusion in equilibrium, the path needn't pass through that form, though a guest that starts there has to get out of it first. The guest may take a host atom's site while that atom stays beside it (within 3.3 Å for the lowest form, unless the path has a lower one, and about 4.7 Å on the way, or 0.3 Å more in the larger cell). It leaves out the energy to form the defect, and any trapping at others. That path is r²SCAN's, for travel in all three dimensions. Only this charge was tried. It needn't be the stable one at a given Fermi level.", "in_every_method": "The structures are r²SCAN's, in fixed supercells on the host's r²SCAN lattice, and the other methods' values are at those. A method shares the doubts of those that it builds on. There is no zero-point, thermal or spin–orbit term, and the two functionals have no added dispersion term. The values are for supercells with no spin polarisation, and a state with opposite moments on two parts of the defect can be lower. A charged cell has a uniform background, and no correction, which would nearly cancel in a barrier.", "check_against_measurements": "The measured barriers were of guests and vacancies, mostly in silicon, all under 2.1 eV, and none of a halogen. RPA+ and CCSD(T) came no nearer than r²SCAN. The search can miss a lower form or path, which no later method would mend, and a measured barrier can include trapping or be along a harder direction.", "methods": [{"method": "r²SCAN", "program": "dft", "how": "Plane-wave PAW DFT, on the host's r²SCAN lattice, with the supercell fixed and all atoms free. Forms were relaxed from many starts and joined by climbing-image elastic bands, in r²SCAN at 420 eV, in 64 sites with 2×2×2 k-points. The search then went on from its low forms and hops in 128 sites with one mean-value k-point. In all it took 46 relaxations and 10 bands in r²SCAN. r²SCAN's barrier is from single points on the deciding structures, at 520 eV with 2×2×2 k-points. Those runs were made earlier, and aren't among the times below.", "known_error": "It missed 20 measured barriers in covalent semiconductors by 0.11 eV on average (at worst 0.75 too low).", "barrier_eV": 0.4}, {"method": "HSE06", "program": "dft", "how": "r²SCAN's value, plus the change from r²SCAN to HSE06 in self-consistent single points, in 64 sites at 520 eV with 2×2×2 k-points.", "known_error": "It missed 20 measured barriers in covalent semiconductors by 0.14 eV on average (at worst 0.76 too low).", "barrier_eV": 0.4}, {"method": "RPA+ on r²SCAN's orbitals", "program": "dft", "how": "r²SCAN's value, plus the change from r²SCAN to exact exchange with random-phase correlation and a local short-range correction, evaluated once on r²SCAN's orbitals. That is for the whole cell of 64 sites at 500 eV, without the cores' correlation, at the one k-point (½, ½, 0).", "known_error": "It missed 19 measured barriers in covalent semiconductors by 0.11 eV on average (at worst 0.78 too low). Another k-point moved its change by up to 0.24 eV in a test with a small gap, and by 0.03 or less in four others.", "barrier_eV": 0.39, "each_run_with_its_scf": ["39.3 minutes on 32 vCPUs, with 29 GiB", "36.2 minutes on 32 vCPUs, with 29 GiB"]}, {"method": "RPA+ on HSE06's orbitals", "program": "dft", "how": "HSE06's value, plus the change from HSE06 to exact exchange with random-phase correlation and a local short-range correction, evaluated once on HSE06's orbitals. That is for the whole cell of 64 sites at 500 eV, without the cores' correlation, at the one k-point (½, ½, 0).", "known_error": "It missed 20 measured barriers in covalent semiconductors by 0.11 eV on average (at worst 0.77 too low). Other k-points moved its change by up to 0.05 eV in five hops in Si and Ge.", "barrier_eV": 0.4, "each_run_with_its_scf": ["51.0 minutes on 32 vCPUs, with 37 GiB", "58.4 minutes on 32 vCPUs, with 37 GiB"]}, {"method": "CCSD(T) embedded in RPA+", "program": "dft", "how": "The value in RPA+ on HSE06's orbitals, plus the change when coupled cluster with singles, doubles and perturbative triples replaces it for a region around the defect, in the same cell and at the same k-point. It keeps about 8 to 11 virtual natural orbitals for each occupied one, with an MP2 correction for more. The rest of the crystal stays in RPA+.", "known_error": "It missed 20 measured barriers in covalent semiconductors by 0.11 eV on average (at worst 0.73 too low). A larger region or more virtual orbitals moved it by up to 0.03 eV in five simple closed-shell hops.", "why_null": "It wasn't run, since a region of whole shells, with all the nearest neighbours of the atoms that change, would have over about 48 occupied orbitals, the limit that was set for these machines' memory.", "barrier_eV": null}], "structures": {"about": "r²SCAN's places in the smaller cell, in Å, of the atoms near the change, at the minimum and then at the saddle, where like atoms are paired by nearness. The saddle needn't lie beside the minimum, so the arrows needn't show a single hop, and an atom's periodic image may be nearer to the guest than the place that is shown.", "unit_cell_ang": [[6.132, 0.0, 0.0], [0.0, 6.132, 0.0], [0.0, 0.0, 6.132]], "supercell_ang": [[0.0, 0.0, 12.265], [12.265, 0.0, 0.0], [0.0, 12.265, 0.0]], "atoms": ["Li 0.00 0.00 0.00 → -0.84 -0.83 0.83", "Sb -3.08 0.01 0.00 → -3.15 0.05 -0.05", "Sb 0.00 0.00 3.07 → 0.04 0.05 3.15", "Sb 0.00 -3.07 -0.01 → 0.04 -3.15 -0.05", "Ga -1.58 1.59 1.58 → -1.57 1.61 1.57", "Ga -1.58 -1.58 -1.59 → -1.57 -1.57 -1.61", "Ga 1.59 -1.58 1.58 → 1.61 -1.57 1.57", "Ga 1.58 1.58 -1.59 → 1.52 1.53 -1.53", "Sb 3.08 0.00 0.00 → 3.07 0.00 0.00", "Sb 0.00 0.00 -3.08 → -0.01 0.00 -3.07", "Sb 0.00 3.08 -0.01 → -0.01 3.07 0.00"]}, "run_times": ["r²SCAN single point, in the DFT code, 2 runs (65 atoms): 33 to 38 s each on 16 vCPUs (AMD EPYC).", "HSE06 single point, in the DFT code, 2 runs (65 atoms): 221 to 228 s each on 16 vCPUs (AMD EPYC).", "RPA+ single point on r²SCAN's orbitals, in the DFT code, 2 runs (65 atoms): 2,174 to 2,360 s each on 32 vCPUs (AMD EPYC).", "RPA+ single point on HSE06's orbitals, in the DFT code, 2 runs (65 atoms): 3,059 to 3,504 s each on 32 vCPUs (AMD EPYC)."]}